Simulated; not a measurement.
{"formula": "Sr6Ir(CN2)2N3", "space_group": "P2_12_12", "property": "orbital make-up of the electronic states", "method": {"name": "r²SCAN, with Löwdin's projections of the states", "program": "our DFT code", "known_error": "In our tests on 61 crystals, our DFT code and VASP agreed within 0.05 eV on a centre and 1 point on a share nine times in ten, but another choice of orbitals often changes a share by 10 to 60% of itself, and typically moves a centre by 0.1 eV, or by 0.3 for an early metal's d and 0.7 for a metal's p."}, "notes": ["Our DFT code projects the states on free atoms' orbitals, made orthogonal by Löwdin's method, and our own script averages over energy, so counts and shares are approximate.", "A shell's centre is the mean energy of the middle 80% of its filled states, over all its element's atoms, and its marks are the means around their 10% and 90% points. Its count includes its share of the bonds, so a formally empty shell has one too.", "What a shell has below the lowest energy that is counted, as in the 2s bands of N, O and F, is left out, so its count can be short.", "Energies are from the valence-band top, and states are counted down to −12 eV. A shell may have gaps between its marks, so its centre is a mean and needn't be a level. Weight in a distant band can pull a mark far out, and the centre too.", "The shares of the highest filled and the lowest empty state are means over any states that are degenerate with them. Those within 0.3 eV can differ, since a flatter band nearby can outweigh that state.", "The rest of the states lies in shells that aren't named, such as most elements' outer s, or in no orbital, as between the atoms. Most metals' empty p shells aren't projected on, so their neighbours' counts and shares take in part of that weight.", "The empty d shell of Sr is projected on for the shares, and not for the counts.", "The d shell of Sr is wide enough to take in part of the neighbours' states, so its weight in the filled states can be too high.", "These states are calculated without spin–orbit coupling, which would split Ir 5d.", "The remaining notes are on the crystal's structure and ground state.", "With spin–orbit coupling a gap in r²SCAN is usually too narrow, so it needn't be nearer the real one than the gap without.", "The magnetic orders were compared without spin–orbit coupling, which is strong on Ir, and can change which is lowest.", "r²SCAN can choose the wrong magnetic order, or give one to a crystal that really has none."], "caution": "The crystal's structure or ground state is in some doubt; see the notes after the results.", "structure": {"cell": {"a": 9.947, "b": 14.644, "c": 3.866}, "sites": [["Sr", "4c", 0.0698, 0.3898, 0.4423], ["Sr", "4c", 0.0938, 0.836, 0.9918], ["Sr", "4c", 0.2444, 0.5591, 0.9437], ["Ir", "2a", 0, 0, 0.5196], ["C", "4c", 0.2287, 0.2212, 0.6825], ["N", "2b", 0, 0.5, 0.9366], ["N", "4c", 0.1348, 0.2483, 0.8619], ["N", "4c", 0.1691, 0.6948, 0.4689], ["N", "4c", 0.1772, 0.9444, 0.5266]], "relaxed_in": "r²SCAN", "starting_structure": "a guess, made by putting other elements into another crystal's structure, and relaxing or resizing it with learned potentials"}, "values": {"filled_shells": {"Ir 5d": {"electrons_per_atom": 7.7, "centre_eV": -2.43, "lower_mark_eV": -4.6, "upper_mark_eV": -0.4}, "C 2p": {"electrons_per_atom": 2.0, "centre_eV": -7.28, "lower_mark_eV": -7.6, "upper_mark_eV": -6.7}, "N 2p": {"electrons_per_atom": 4.3, "centre_eV": -3.82, "lower_mark_eV": -7.5, "upper_mark_eV": -1.0}}, "shares_within_0.3_eV_of_the_valence_band_top_percent": {"Ir 5d": 41, "N 2p": 40, "Sr 4d": 17, "the rest": 3}, "shares_within_0.3_eV_of_the_conduction_band_bottom_percent": {"Ir 5d": 38, "Sr 4d": 31, "N 2p": 25, "C 2p": 1, "the rest": 4}, "shares_of_the_highest_filled_state_percent": {"Ir 5d": 42, "N 2p": 42, "Sr 4d": 14, "the rest": 3}, "shares_of_the_lowest_empty_state_percent": {"Ir 5d": 39, "Sr 4d": 31, "N 2p": 25, "C 2p": 1, "the rest": 4}}, "ground_state": {"method": "r²SCAN", "program": "our DFT code", "energy_above_hull_meV_per_atom": 0, "magnetic_order": "antiferromagnetic"}, "notes_on_the_results": {"notes": ["The remaining notes are on the crystal's structure and ground state.", "The ground state's band edges weren't searched for again with spin–orbit coupling, so its gap with that may be too wide.", "Without a U, the gap in r²SCAN of a compound with moments on an open d shell can be several times too narrow."]}, "run_times": {"this_property": ["Our DFT code, r²SCAN single point with density of states, 2 runs (64 atoms, 36 k-points, 168-point k-mesh for the density of states, spin-polarised): 15 min each on 16 vCPUs (AMD EPYC).", "Of these, the runs added for the analysis of the shells (methods run: r²SCAN) used 3.9 vCPU-hours.", "Of these, the runs added for the analysis of the band edges (methods run: r²SCAN) used 4.0 vCPU-hours.", "A calculation may also rest on runs that weren't added for it."]}}